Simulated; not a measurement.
{"formula": "SrMnN2", "space_group": "Cmce", "property": "magnetic ground state among collinear orders", "method": {"name": "r²SCAN", "program": "dft", "known_error": "On insulators without a U in our tests, it told rightly whether a magnet has a net moment or is an antiferromagnet in 124 of 135, missed measured ordered moments by 0.4 μB on average, and gave an order to 9 of 22 that really have none. Its competing phases and elements may have used any of our builds. Put on one zero, their energies agreed within 0.13 meV per atom in nine of ten, but about one magnetic run in fifty ended in another state."}, "notes": ["The moments are spins alone, and a site's is that within a sphere whose radius is about 0.4 of its atom's shortest bond.", "A label such as N1 counts that element's sites, in the structure's order."], "caution": "Some of these results are doubtful; see the notes after them.", "structure": {"cell": {"a": 5.468, "b": 11.468, "c": 7.307}, "sites": [["Sr", "8f", 0, 0.1702, 0.0738], ["Mn", "8f", 0, 0.0641, 0.6394], ["N", "8e", 0.25, 0.3595, 0.25], ["N", "8f", 0, 0.099, 0.4005]], "relaxed_in": "r²SCAN", "starting_structure": "a guess, made by putting other elements into a structure that a learned potential had relaxed, and scaling its cell"}, "values": {"magnetic_order": "antiferromagnetic", "kind_of_order_is_decided_in_this_method": true, "net_moment_μB_per_formula_unit": 0.0, "site_moments_μB": {"Mn": [1.9, -1.9], "N1": [0.06, -0.06]}, "list_of_orders": [{"order": "the ground state's order (spins opposed in all of the Mn–Mn pairs at 2.51 Å, none at 3.18 Å and 3/5 at 5.47 Å)", "energy_meV_per_magnetic_atom": -114}, {"order": "spins opposed in all of the Mn–Mn pairs at 2.51 Å, none at 3.18 Å and 1/5 at 5.47 Å", "energy_meV_per_magnetic_atom": -113}, {"order": "spins opposed in all of the Mn–Mn pairs at 2.51 Å, all at 3.18 Å and 3/5 at 5.47 Å", "energy_meV_per_magnetic_atom": -89}, {"order": "parallel spins", "energy_meV_per_magnetic_atom": 0}]}, "ground_state": {"method": "r²SCAN", "program": "dft", "energy_above_hull_meV_per_atom": 36}, "notes_on_the_results": {"notes": ["By their coarse meshes of k-points, the list's energies can be several meV off.", "The crystal's relaxation moved far from the starting structure.", "Spins are opposed in all of the Mn–Mn pairs at 2.51 Å and in none at 3.18 Å. The spins form alternating (010) layers, 1.5 to 4.3 Å apart.", "This is the lowest state found from 24 collinear starts. The list's distances and energies, per Mn, are from rougher runs with fewer k-points, on one structure close to the final one. With the two compared states relaxed and with the full k-points, this state lies 91 meV per Mn below parallel spins. The list leaves out further states, from +2.2 up.", "Calculated moments can open a gap as narrow as this crystal's in one that is really a metal, as r²SCAN's do in TaSe₂, though a real gap may also be wider."]}}